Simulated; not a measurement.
{"film": "amorphous In–Zn oxide (In:Zn = 2:1)", "defect": "one added Cl", "series": "Added Cl atoms in amorphous In–Zn oxide (In:Zn = 2:1), from site to site", "method": "Plane-wave PAW DFT in our DFT code, at the one k-point (¼, ¼, ¼) and at the film's own fixed lattice. r²SCAN found the structures, with the middle of a smooth cutoff at 330 eV in the searches and then at 540 eV. HSE06, DD-PBE0 and HISS are single points at those structures, at 510 eV. DD-PBE0 has 1/ε∞ = 0.246 of exact exchange, by the film's calculated ε∞, and HISS is a double range-separated hybrid. An even number of electrons was relaxed without spin, and then tested for a lower magnetic state in r²SCAN, but not in the hybrids. \"HSE06, relaxed\" is no single point, but has each structure converged again in HSE06. At each charge DFT relaxed starting structures about the site. Where a first round of those gave a form of the wanted sort, with an even number of electrons, a learned potential proposed more. The lowest form of that sort was taken, which needn't be the lowest in the cell. Where hops were searched, it then settled, step by step, into any lower minimum that it reaches with its charge kept, either over less than 0.2 eV or, if that minimum is no hop away, by a way no higher than its lowest hop. The film wasn't annealed about it. Only the ion Cl⁻ was searched, between the film's atoms or in the place of an O that it pushes out. The first starts lay within about 3.5 Å of the chosen O, and were followed wherever they relaxed to. A hop moves the defect by over 1.5 Å, or changes which anions are bonded to each other. It keeps its charge all the way, and in r²SCAN has a barrier back of at least 0.15 eV. Ways on which the charge leaves for a band weren't aimed at, and don't count. A move of under 2.5 Å counts only if the ion both loses a metal and gains one. Changing places with an O was hardly searched. A hop may only cross the void that it's in, and leaving that can take several times as much, so the lowest doesn't show how mobile it is. A hop's barrier is r²SCAN's highest saddle over the start, with no zero-point energy or correction for images. Where it has several, those within 0.1 eV of that one were tested too, and some lower ones, as where its prefactor is large. Its rate adds the waiting time over any of them that lengthens the wait by a quarter or more in some method. An untested one may still be the slowest. A rate is along that one way, and counts no time in any minimum but the start. A hop's end may fall further. A single hop may be undone, so these aren't the activation energies of diffusion. Climbing-image nudged elastic bands (NEBs) ran towards the likeliest neighbouring minima. A saddle was sought at each hump, and any that converged was relaxed down both sides, until saddles, or NEBs with no hump, joined the two ends, or a few rounds had run. The lowest hops found are given, with each sort of end in turn. Rates are from harmonic transition-state theory with quantum modes and no thermal expansion, times Skodje and Truhlar's tunnelling factor for a parabolic barrier. A prefactor is one saddle's rate divided by exp(−barrier/kT), so it includes the zero-point energy, which the barrier leaves out. Every method's rate has r²SCAN's prefactor, in which any other mode within 15 cm⁻¹ of zero counts as 15. The modes are the whole cell's, at the lower cutoff. Structures and charges are r²SCAN's. A way that was still unjoined after a few rounds of NEBs was dropped, unless those put it under every joined hop, in which case more were run. In, Ga and Zn count as bonded to O, F or N within 2.65, 2.35 and 2.5 Å, and to Cl within 0.35 more. Two anions are bonded within 2.1 Å, or 2.3 with Cl. A metal's count of O leaves out an added O₂. Its bond to O is broken or made if it passes that length by 0.15 Å on both sides.", "film's_making": "The film is modelled by 8 cubic, periodic and stoichiometric cells of 168 atoms, with no surface and no hydrogen of their own. A learned potential cooled each from a melt, at 30 K/ps from 1,900 to 700 K, at no pressure. Most compositions were cooled more slowly, but those like this one then tend to crystallise. r²SCAN relaxed the cells to zero pressure, though a cube keeps a shear stress of about 1 GPa, and aged them: it put a vacancy (neutral, and +2) or a proton at each O, or a hydride beside each metal atom, relaxed, undid that and relaxed again, and kept any form that was over 0.04 eV lower with no O–O or metal–metal bond. A wider search can still find lower ones. A sputtered or ALD film isn't made so, and its structure may differ.", "known_errors": "At 14 sites of seven such defects in two compositions, r²SCAN's search was repeated with about twice the starts and paths. Two, of F and Cl in an O's place, found lower starts and hadn't ended. Of the others' 14 lowest barriers, eight stayed within 0.05 eV, and six fell, by 3 to 23%, so a lower hop is often missed. Converged again in cells four times as large, in r²SCAN at the lower cutoff, 13 barriers moved by 0.06 eV (root mean square; 4% of their mean), and one of them by about 20%. Another, which moves 26 atoms, didn't converge there. At the same structures, 94 r²SCAN barriers, none of them O₂'s, differed in VASP by 0.05 eV (root mean square; 4% of their mean), and the oxide ion's by 9%. Against the RPA at the same structures, 131 barriers of F, Cl, N₂ and the oxide ion differed by 8% in r²SCAN, 4% in HSE06, 5% in DD-PBE0 and 14% in HISS (root mean squares, over their mean of 1.3 eV). These defects' prefactors weren't tested, and nor was the harmonic approximation.", "lab_check": "We know of no measured barrier or rate that is surely this defect's, so these values are unchecked.", "cell": {"atoms": "In48 Zn24 O96", "side_Å": 13.05, "film's_density_g/cm³": 6.48}, "site": "cell 1, site 108, an O that was chosen at random, apart from its cell's others", "charges": [{"charge": "−1", "start": {"it_is": "a chloride ion", "its_anions": [{"atom": "Cl", "its_metals_(and_how_many_O_each_has)": "Zn at 2.32 Å (4 O), Zn at 2.35 Å (3 O), In at 2.60 Å (5 O)", "Bader_charge_e": -0.67}]}, "search": "63 relaxations at neighbouring places, 53 NEBs and 43 saddles, some of which may be the same", "hops": [{"hop": "Cl moves to another place", "its_move_Å": 3.07, "its_metals": {"kept": "none", "lost": "InZn2", "gained": "In2Zn"}, "saddles_on_the_way": 6, "film's_change": {"furthest_move": "O by 4.70 Å", "move_over_0.5_Å": "9 O, 1 Cl and 4 Zn", "bonds_broken": "4 In–O and 6 Zn–O", "bonds_made": "7 In–O and 7 Zn–O"}, "saddle": {"its_unstable_mode_moves_most": "Zn", "its_anions": [{"atom": "Cl", "its_metals_(and_how_many_O_each_has)": "Zn at 2.48 Å (3 O), In at 2.48 Å (5 O), Zn at 2.62 Å (4 O)", "Bader_charge_e": -0.68}], "moving_O's_metals": "Zn at 1.91 Å (3 O), Zn at 1.96 Å (4 O), In at 2.15 Å (6 O)", "atoms_within_3.5_Å_of_the_moving_O_xyz": "O 0.00 0.00 0.00; Zn 0.13 -1.83 0.54; Zn -0.01 1.45 1.32; In 1.76 0.58 -1.09; Zn -1.48 0.43 -2.12; O 0.23 0.00 -2.63; O 1.43 2.43 0.07; Cl -0.52 -0.74 2.67; Zn -0.29 3.21 -0.71; O -1.50 -2.90 0.48; O -1.22 2.94 0.94; O 2.47 -1.26 -1.94; O 1.75 -2.88 0.38; O -1.07 2.36 -2.27", "imaginary_wavenumber_cm⁻¹": 76}, "end": {"it_is": "a chloride ion", "its_anions": [{"atom": "Cl", "its_metals_(and_how_many_O_each_has)": "In at 2.53 Å (5 O), In at 2.68 Å (5 O), Zn at 2.84 Å (3 O)", "Bader_charge_e": -0.68}]}, "end_over_the_start_eV": {"r²SCAN": 1.51, "HSE06": 1.48, "DD-PBE0": 1.48, "HISS": 1.47, "HSE06, relaxed": 1.53}, "barrier_eV": {"r²SCAN": 2.09, "HSE06": 1.97, "DD-PBE0": 1.98, "HISS": 1.85, "HSE06, relaxed": 2.01}, "barrier's_range_across_methods": {"eV": 0.24, "percent_of_their_mean": 12}, "zero-point_change_eV": 0.05, "other_saddles_that_slow_it": [{"over_r²SCAN's_highest_eV": {"r²SCAN": -0.04, "HSE06": -0.02, "DD-PBE0": -0.02, "HISS": 0.05}, "imaginary_wavenumber_cm⁻¹": 82, "zero-point_change_eV": 0.03, "prefactor_THz": {"100 °C": 2.0, "250 °C": 2.6, "400 °C": 2.8}}], "rates": {"100 °C": {"prefactor_THz": 1.8, "log10_of_the_rate_per_second": {"r²SCAN": -16.1, "HSE06": -14.6, "DD-PBE0": -14.7, "HISS": -13.5, "HSE06, relaxed": -15.0}, "range_in_decades": 2.6}, "250 °C": {"prefactor_THz": 2.5, "log10_of_the_rate_per_second": {"r²SCAN": -7.9, "HSE06": -6.8, "DD-PBE0": -6.9, "HISS": -6.1, "HSE06, relaxed": -7.2}, "range_in_decades": 1.8}, "400 °C": {"prefactor_THz": 2.9, "log10_of_the_rate_per_second": {"r²SCAN": -3.4, "HSE06": -2.6, "DD-PBE0": -2.6, "HISS": -2.0, "HSE06, relaxed": -2.8}, "range_in_decades": 1.4}}, "notes": ["Its rates count the other saddle given too, while the barrier and the prefactor beside them are those of r²SCAN's highest alone. A height over it is from single points at both saddles, as the search left them, with spin tested only at a narrow gap. Relaxed HSE06 takes HSE06's.", "Much of the cell rearranges on the way, so its barrier and prefactor may depend strongly on the cell's size."]}, {"hop": "Cl moves to another place", "its_move_Å": 2.39, "its_metals": {"kept": "Zn", "lost": "InZn", "gained": "In3"}, "saddles_on_the_way": 1, "film's_change": {"furthest_move": "O by 3.25 Å", "move_over_0.5_Å": "7 O, 1 Cl, 4 Zn and 2 In", "bonds_broken": "7 In–O and 4 Zn–O", "bonds_made": "4 In–O and 6 Zn–O"}, "saddle": {"its_unstable_mode_moves_most": "O", "its_anions": [{"atom": "Cl", "its_metals_(and_how_many_O_each_has)": "Zn at 2.35 Å (4 O), Zn at 2.37 Å (3 O), In at 2.51 Å (4 O)", "Bader_charge_e": -0.65}], "moving_O's_metals": "In at 2.03 Å (6 O), In at 2.04 Å (5 O)", "atoms_within_3.5_Å_of_the_moving_O_xyz": "O 0.00 0.00 0.00; In -0.55 -1.91 0.40; In 1.92 0.64 0.25; Zn -0.41 1.59 -1.93; Cl -1.47 -0.49 -2.11; O 1.04 2.32 -0.77; O -2.11 -0.47 1.61; O 1.10 -1.18 2.19; O -0.36 2.04 1.99; In -2.62 1.18 0.53; O 2.70 -1.04 -0.80; In -0.50 0.16 2.97; O -1.82 2.57 -0.74; O 0.92 -3.32 -0.25", "imaginary_wavenumber_cm⁻¹": 68}, "end": {"it_is": "a chloride ion", "its_anions": [{"atom": "Cl", "its_metals_(and_how_many_O_each_has)": "In at 2.39 Å (4 O), Zn at 2.64 Å (5 O), In at 2.68 Å (5 O), In at 2.70 Å (4 O)", "Bader_charge_e": -0.66}]}, "end_over_the_start_eV": {"r²SCAN": 1.28, "HSE06": 1.13, "DD-PBE0": 1.13, "HISS": 1.16, "HSE06, relaxed": 1.16}, "barrier_eV": {"r²SCAN": 2.19, "HSE06": 2.01, "DD-PBE0": 2.02, "HISS": 2.05, "HSE06, relaxed": 2.06}, "barrier's_range_across_methods": {"eV": 0.18, "percent_of_their_mean": 9}, "zero-point_change_eV": 0.01, "rates": {"100 °C": {"prefactor_THz": 3.6, "log10_of_the_rate_per_second": {"r²SCAN": -17.0, "HSE06": -14.6, "DD-PBE0": -14.7, "HISS": -15.1, "HSE06, relaxed": -15.2}, "range_in_decades": 2.4}, "250 °C": {"prefactor_THz": 4.0, "log10_of_the_rate_per_second": {"r²SCAN": -8.5, "HSE06": -6.8, "DD-PBE0": -6.8, "HISS": -7.2, "HSE06, relaxed": -7.2}, "range_in_decades": 1.7}, "400 °C": {"prefactor_THz": 4.2, "log10_of_the_rate_per_second": {"r²SCAN": -3.8, "HSE06": -2.4, "DD-PBE0": -2.5, "HISS": -2.7, "HSE06, relaxed": -2.8}, "range_in_decades": 1.3}}, "notes": ["Much of the cell rearranges on the way, so its barrier and prefactor may depend strongly on the cell's size."]}], "notes": ["While its hops were searched, it settled 0.26 eV under the first search's lowest form, in r²SCAN, and they start from there.", "r²SCAN's search also met a minimum 0.83 eV under the start, with the defect 6.3 Å away and 5 of the atoms moved by over 0.5 Å."]}], "note_on_the_runs": "A run of rough relaxations has up to four, with the time of all and the steps of the longest.", "run_times": ["rough r²SCAN relaxations of a search, in our DFT code, 18 runs (169 atoms): 137 to 1,177 s each on 4 vCPUs (AMD EPYC, Intel Xeon).", "rough r²SCAN bands, with their saddles and descents, in our DFT code, 53 runs (169 atoms): 193 to 4,846 s each on 4 vCPUs (AMD EPYC, Intel Xeon).", "r²SCAN saddle search and single point, in our DFT code, 2 runs (169 atoms): 231 to 234 s each on 8 vCPUs (AMD EPYC).", "single points in HSE06, DD-PBE0, HISS, with the search for lower states, in our DFT code, 4 runs (169 atoms): 39 to 43 s each on one H100.", "HSE06 saddle search and single point, in our DFT code, 2 runs (169 atoms): 29 to 40 s each on one H100.", "r²SCAN relaxation and single point, in our DFT code, 2 runs (169 atoms): 191 to 412 s each on 8 vCPUs (AMD EPYC, Intel Xeon).", "HSE06 relaxation and single point, in our DFT code, 2 runs (169 atoms): 22 to 30 s each on one H100.", "the whole cell's rough r²SCAN force constants, by finite differences, in our DFT code, 4 runs (169 atoms): 176 to 244 s each on one H100.", "single points in r²SCAN, HSE06, DD-PBE0, HISS, with the search for lower states, in our DFT code, 2 runs (169 atoms): 41 to 54 s each on one H100."]}